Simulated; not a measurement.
{"material": "R-3m KPrTe₂(10-14) on P-4m2 InGaAs₂(112) [zincblende (110)]", "family": "junctions of semiconductors and insulators", "design": {"substrate": "InGaAs2", "film": "KPrTe2", "fit": 1}, "method": "One abrupt interface between two stoichiometric slabs in vacuum, at 0 K, with the film strained to the substrate. Indices are on the axes of each space group's standard setting. Each crystal was relaxed beforehand in r²SCAN+rVV10 in VASP. The learned potential PET-MAD ranked its faces and endings, and with D3 chose the arrangement, and but for magnetic metals and some other magnets set the film's thinning and inner displacements and each slab's far face, which DFT holds as they are. r²SCAN+rVV10 in our DFT code (PAW, 480 eV, dipole correction) relaxed up to 6 Å on each side of the interface, and the same atoms of each slab alone, for up to three pairs of endings. The values are those of the pair with the highest work of separation less the cost of its two cuts, which is the potential's less what the bare slabs gain in DFT. Band edges are those of the unstrained bulk crystals in HSE06, plus any spin–orbit shift from r²SCAN in VASP, lined up by the atoms' potentials in each slab's middle, and followed to the interface along any field there.", "check_against_measurements": {"summary": "The valence offsets were compared with published measurements on 103 pairs, whatever face was measured, and the conduction offsets on 40, many of them derived from measured gaps. They were 0.91 and 0.93 eV off (root mean square). Half of the valence offsets were within 0.38 eV, but 19 missed by over 1 eV, and the worst by 3.9 eV. Sorted afterwards, those with a face that is said to be made neutral by a partly filled plane, or with a warning of a field, did no better than predicting no change, and those with a gap of over 6 eV were about 1.2 eV off. The work and the dipole are unchecked. About a fifth of the library was added after this comparison: most of its magnets, ordered alloys and semimetals, every crystal of over 24 atoms, and those with Pr, Nd or a noble gas.", "properties": {"valence offset": {"bar": "missed, with a mean error in a change of 0.92 eV, against a bar of 0.35 and 1.76 for predicting no change", "least_change_taken_as_resolved": "0.95 eV"}, "conduction offset": {"bar": "missed, with a mean error in a change of 0.70 eV, against a bar of 0.35 and 1.42 for predicting no change", "least_change_taken_as_resolved": "0.95 eV"}}}, "warnings": ["The 4f electrons of Pr are held in the core, as for a trivalent atom, by pslibrary's PAW files with an added f projector that was set by agreement with VASP.", "InGaAs₂ is a small ordered cell, which stands for a crystal whose mixed atoms are usually disordered. Its gap and band edges may differ from a random one's by a few tenths of an eV.", "In real KPrTe₂, 4f levels can lie inside this gap, which may then be narrower, and neither code has them.", "Nothing tests how far the two crystals would react in time, or whether this interface could be grown. Other faces, endings or oxygen contents can give very different values."], "substrate": {"formula": "InGaAs2", "space_group": "P-4m2", "lattice_lengths_A": [4.129, 4.129, 5.929], "face": "(112)", "cells_in_the_ending": 1, "outer_planes_before_relaxing": "InGaAs₂, InGaAs₂ at 2.2 Å", "on_the_relaxed_bare_face": "each element's outermost atom lies at a depth of 0.0 Å for As, 0.7 Å for In and 0.8 Å for Ga", "hse06_gap_eV": 0.56, "r2scan_rvv10_gap_without_spin_orbit_coupling_eV": 0.33, "spin_orbit_coupling_included": true, "bare_ionisation_energy_eV": 5.05, "bare_electron_affinity_eV": 4.49}, "film": {"formula": "KPrTe2", "space_group": "R-3m", "lattice_lengths_A": [4.626, 4.626, 24.361], "face": "(10-14)", "cells_in_the_ending": 1, "outer_planes_before_relaxing": "KPrTe₂, KPrTe₂ at 3.5 Å", "on_the_relaxed_bare_face": "each element's outermost atom lies at a depth of 0.0 Å for Te, 0.1 Å for K and 0.4 Å for Pr", "note": "The lattice lengths are the unstrained crystal's, and the bare levels the strained film's.", "hse06_gap_eV": 1.6, "r2scan_rvv10_gap_without_spin_orbit_coupling_eV": 1.53, "spin_orbit_coupling_included": true, "bare_ionisation_energy_eV": 4.75, "bare_electron_affinity_eV": 3.15}, "fit": "3 cells of KPrTe₂(10-14) on 3 of InGaAs₂(112), with [20-2-1] along [20-1], in 145.8 Å² and 216 atoms; the film is strained by +4.7% and +3.2% in the plane and −1.2% along its normal", "values": {"valence_offset_eV": -0.47, "conduction_offset_eV": 0.57, "work_of_separation_J_per_m2": 0.35, "shortest_distance_across_A": 2.89, "interface_dipole_eV": -0.77, "alignment": "straddling (type I), with the lower conduction edge in InGaAs₂ and the higher valence edge in InGaAs₂"}, "standard_errors": {}, "definitions": {"valence_offset_eV": "The film's valence edge less the substrate's.", "conduction_offset_eV": "The film's conduction edge less the substrate's.", "work_of_separation_J_per_m2": "The energy to part the interface into two relaxed slabs, with the film still strained.", "shortest_distance_across_A": "The shortest distance between an atom of the substrate and one of the film.", "interface_dipole_eV": "How far joining raises the film's levels against the substrate's, from where a common vacuum level puts them."}, "search": ["the learned potential PET-MAD, with D3's dispersion, relaxed 32 placings, and has a work of separation of 0.37 J/m² for this one", "InGaAs₂ ends, before relaxing and in one cell of its face, in InGaAs₂, InGaAs₂ at 2.2 Å", "KPrTe₂ ends, before relaxing and in one cell of its face, in KPrTe₂, KPrTe₂ at 3.5 Å", "InGaAs₂'s indices are on its ordered cell's axes, and its (112) is the (110) face of its parent zincblende", "the potential has no spin, and was given La in place of Pr"], "other_endings": [], "bonding": "shortest distance across 2.89 Å (Te–Ga, the film's atom first); contacts within 1.17 times their covalent radii and 0.7 Å of both atoms' shortest: Te–Ga 0.7 per nm² at 2.89 Å, Te–In 0.7 per nm² at 2.93 Å, Pr–As 2.7 per nm² at 3.09–3.72 Å, K–As 2.7 per nm² at 3.18–3.76 Å, K–In 0.7 per nm² at 3.55 Å, Pr–In 1.4 per nm² at 3.61–3.70 Å", "structure": {"cell_A": [[5.839, 8.321, 0.0], [-11.678, 8.321, 0.0], [0.0, 0.0, 57.6]], "symbols": "As In Ga As As In Ga As As In Ga As As In Ga As As In Ga As As In Ga As As In Ga As As In Ga As As In Ga As As In Ga As As In Ga As As In Ga As As In Ga As As In Ga As As In Ga As As In Ga As As In Ga As As In Ga As As In Ga As As In Ga As As In Ga As As In Ga As As In Ga As As In Ga As As In Ga As As In Ga As As In Ga As As In Ga As As In Ga As As In Ga As As In Ga As As In Ga As As In Ga As Te K Pr Te Te K Pr Te Te K Pr Te Te K Pr Te Te K Pr Te Te K Pr Te Te K Pr Te Te K Pr Te Te K Pr Te Te K Pr Te Te K Pr Te Te K Pr Te Te K Pr Te Te K Pr Te Te K Pr Te Te K Pr Te Te K Pr Te Te K Pr Te Te K Pr Te Te K Pr Te Te K Pr Te", "substrate_atoms": 132, "positions_from_the_learned_potential_A": [[-1.53, 10.0, 6.78], [-6.25, 12.24, 7.52], [-6.26, 8.0, 7.59], [-7.6, 6.08, 6.94], [-10.21, 7.96, 9.12], [-2.9, 10.12, 9.06], [-2.91, 14.29, 9.13], [-4.36, 12.29, 9.29], [-7.31, 5.92, 11.17], [-5.86, 16.42, 11.29], [-5.86, 12.22, 11.29], [-1.51, 10.24, 11.32], [-4.38, 12.17, 13.26], [-2.92, 14.34, 13.35], [-2.92, 10.18, 13.35], [-10.22, 8.18, 13.43], [-1.46, 10.13, 15.34], [-0.0, 12.29, 15.43], [-5.84, 16.45, 15.43], [-7.3, 6.13, 15.51], [-10.22, 8.08, 17.42], [-2.92, 10.24, 17.51], [-2.92, 14.4, 17.51], [-4.38, 12.41, 17.59], [-7.3, 6.03, 19.5], [-5.84, 16.52, 19.59], [-0.0, 12.35, 19.59], [-1.46, 10.36, 19.67], [-4.38, 12.3, 21.58], [-2.92, 14.47, 21.67], [-2.92, 10.31, 21.67], [-10.22, 8.31, 21.75], [-1.5, 10.25, 23.72], [-5.81, 12.36, 23.77], [-5.85, 16.57, 23.71], [-7.26, 6.27, 23.8], [-10.19, 8.19, 25.72], [-2.89, 10.34, 25.96], [-2.9, 14.51, 25.73], [-4.31, 12.54, 25.94], [-7.64, 6.06, 27.91], [-6.01, 8.08, 27.83], [-5.93, 12.64, 27.78], [-1.08, 10.39, 27.99], [-7.37, 10.0, 6.78], [-0.41, 3.92, 7.52], [5.42, 8.0, 7.59], [4.08, 6.08, 6.94], [1.47, 7.96, 9.12], [-8.74, 10.12, 9.06], [2.93, 5.97, 9.13], [1.48, 3.97, 9.29], [-7.31, 14.24, 11.17], [-0.02, 8.09, 11.29], [-0.02, 3.9, 11.29], [-7.34, 10.24, 11.32], [1.46, 3.85, 13.26], [2.92, 6.02, 13.35], [-8.76, 10.18, 13.35], [1.46, 8.18, 13.43], [-7.3, 10.13, 15.34], [-5.84, 12.29, 15.43], [-0.0, 8.13, 15.43], [-7.3, 14.46, 15.51], [1.46, 8.08, 17.42], [-8.76, 10.24, 17.51], [2.92, 6.08, 17.51], [1.46, 4.09, 17.59], [-7.3, 14.35, 19.5], [-0.0, 8.19, 19.59], [-5.84, 12.35, 19.59], [-7.3, 10.36, 19.67], [1.46, 3.98, 21.58], [2.92, 6.15, 21.67], [-8.76, 10.31, 21.67], [1.46, 8.31, 21.75], [-7.33, 10.25, 23.72], [0.05, 4.04, 23.78], [-0.05, 8.26, 23.69], [-7.27, 14.53, 23.82], [1.47, 8.15, 25.62], [-8.68, 10.35, 25.97], [2.89, 6.13, 25.76], [1.42, 4.14, 26.06], [4.01, 6.04, 27.92], [5.37, 8.18, 27.37], [-0.42, 4.08, 27.74], [-7.13, 10.54, 28.13], [-1.53, 1.68, 6.78], [-0.41, 12.24, 7.52], [-0.42, 8.0, 7.59], [-1.76, 6.08, 6.94], [-4.37, 7.96, 9.12], [2.94, 10.12, 9.06], [-2.91, 5.97, 9.13], [-4.36, 3.97, 9.29], [-1.47, 5.92, 11.17], [-5.86, 8.09, 11.29], [-0.02, 12.22, 11.29], [-1.51, 1.92, 11.32], [-4.38, 3.85, 13.26], [-2.92, 6.02, 13.35], [2.92, 10.18, 13.35], [-4.38, 8.18, 13.43], [-1.46, 1.8, 15.34], [-0.0, 3.97, 15.43], [-5.84, 8.13, 15.43], [-1.46, 6.13, 15.51], [-4.38, 8.08, 17.42], [2.92, 10.24, 17.51], [-2.92, 6.08, 17.51], [-4.38, 4.09, 17.59], [-1.46, 6.03, 19.5], [-5.84, 8.19, 19.59], [-0.0, 4.03, 19.59], [-1.46, 2.04, 19.67], [-4.38, 3.98, 21.58], [-2.92, 6.15, 21.67], [2.92, 10.31, 21.67], [-4.38, 8.31, 21.75], [-1.47, 1.92, 23.66], [-0.01, 12.4, 23.7], [-5.83, 8.29, 23.74], [-1.42, 6.22, 23.81], [-4.38, 8.2, 25.79], [2.95, 10.29, 25.84], [-2.87, 6.28, 25.77], [-4.28, 4.21, 25.84], [-1.72, 6.15, 27.92], [0.22, 7.98, 27.85], [-0.3, 12.64, 27.34], [-1.67, 2.03, 28.16], [2.87, 9.35, 50.82], [3.2, 5.63, 50.7], [0.19, 1.35, 50.47], [-0.44, 4.59, 50.57], [-3.58, 4.3, 47.36], [2.59, 8.9, 47.36], [-0.31, 4.77, 47.36], [2.93, 5.21, 47.25], [-0.27, 4.83, 44.11], [0.06, 1.12, 44.0], [2.98, 5.28, 44.0], [2.35, 8.5, 43.89], [-0.9, 8.11, 40.81], [-0.56, 4.39, 40.7], [2.36, 8.55, 40.7], [-0.22, 0.67, 40.59], [2.37, 8.6, 37.5], [2.71, 4.89, 37.39], [-0.21, 0.72, 37.39], [-0.84, 3.95, 37.28], [-4.01, 3.59, 34.07], [2.07, 8.24, 34.03], [-0.72, 4.04, 34.06], [2.55, 4.6, 33.81], [-0.43, 4.1, 30.85], [5.31, 8.69, 30.89], [2.74, 4.46, 30.54], [1.6, 7.82, 30.39], [-1.02, 12.12, 50.82], [-0.69, 8.4, 50.7], [-3.7, 4.12, 50.47], [-4.33, 7.37, 50.57], [-7.47, 7.07, 47.36], [-1.3, 11.68, 47.36], [-4.21, 7.54, 47.36], [-0.97, 7.98, 47.25], [-4.17, 7.61, 44.11], [-3.83, 3.89, 44.0], [-0.91, 8.05, 44.0], [-1.54, 11.27, 43.89], [-4.79, 10.88, 40.81], [-4.45, 7.16, 40.7], [-1.53, 11.32, 40.7], [-4.11, 3.45, 40.59], [-1.52, 11.38, 37.5], [-1.18, 7.66, 37.39], [-4.1, 3.5, 37.39], [-4.74, 6.72, 37.28], [-7.94, 6.36, 34.23], [-1.71, 10.97, 34.05], [-4.75, 6.78, 34.06], [-1.49, 7.26, 33.95], [-4.79, 6.93, 30.67], [-4.07, 3.18, 30.45], [-1.52, 7.17, 30.78], [-2.18, 10.48, 30.39], [-4.91, 14.9, 50.82], [-4.59, 11.17, 50.7], [-7.59, 6.89, 50.47], [-8.22, 10.14, 50.57], [0.31, 1.53, 47.36], [-5.2, 14.45, 47.36], [-8.1, 10.32, 47.36], [-4.86, 10.76, 47.25], [-8.06, 10.38, 44.11], [-7.72, 6.67, 44.0], [-4.8, 10.82, 44.0], [-5.43, 14.04, 43.89], [2.99, 5.33, 40.81], [-8.35, 9.94, 40.7], [-5.43, 14.1, 40.7], [-8.0, 6.22, 40.59], [-5.41, 14.15, 37.5], [-5.08, 10.44, 37.39], [-8.0, 6.27, 37.39], [-8.63, 9.49, 37.28], [-0.19, 0.83, 34.2], [-5.62, 13.75, 34.09], [-8.59, 9.64, 34.13], [-5.3, 10.03, 33.92], [-8.78, 9.52, 31.06], [-8.23, 5.91, 30.97], [-5.58, 10.06, 30.74], [-5.64, 13.23, 30.59]], "relaxed_positions_A": [[-1.53, 10.0, 6.78], [-6.25, 12.24, 7.52], [-6.26, 8.0, 7.59], [-7.6, 6.08, 6.94], [-10.21, 7.96, 9.12], [-2.9, 10.12, 9.06], [-2.91, 14.29, 9.13], [-4.36, 12.29, 9.29], [-7.31, 5.92, 11.17], [-5.86, 16.42, 11.29], [-5.86, 12.22, 11.29], [-1.51, 10.24, 11.32], [-4.38, 12.17, 13.26], [-2.92, 14.34, 13.35], [-2.92, 10.18, 13.35], [-10.22, 8.18, 13.43], [-1.46, 10.13, 15.34], [0.0, 12.29, 15.43], [-5.84, 16.45, 15.43], [-7.3, 6.13, 15.51], [-10.22, 8.08, 17.42], [-2.92, 10.24, 17.51], [-2.92, 14.4, 17.51], [-4.38, 12.41, 17.59], [-7.3, 6.03, 19.5], [-5.84, 16.52, 19.59], [0.0, 12.35, 19.59], [-1.46, 10.36, 19.67], [-4.38, 12.3, 21.58], [-2.92, 14.47, 21.67], [-2.92, 10.31, 21.67], [-10.22, 8.31, 21.75], [-1.51, 10.26, 23.69], [-5.82, 12.36, 23.78], [-5.87, 16.57, 23.7], [-7.26, 6.27, 23.8], [-10.22, 8.19, 25.7], [-2.8, 10.38, 26.0], [-2.92, 14.52, 25.74], [-4.32, 12.53, 25.93], [-7.59, 6.01, 27.86], [-6.05, 8.07, 27.77], [-5.95, 12.59, 27.77], [-1.25, 10.54, 28.11], [-7.37, 10.0, 6.78], [-0.41, 3.92, 7.52], [5.42, 8.0, 7.59], [4.08, 6.08, 6.94], [1.47, 7.96, 9.12], [-8.74, 10.12, 9.06], [2.93, 5.97, 9.13], [1.48, 3.97, 9.29], [-7.31, 14.24, 11.17], [-0.02, 8.09, 11.29], [-0.02, 3.9, 11.29], [-7.34, 10.24, 11.32], [1.46, 3.85, 13.26], [2.92, 6.02, 13.35], [-8.76, 10.18, 13.35], [1.46, 8.18, 13.43], [-7.3, 10.13, 15.34], [-5.84, 12.29, 15.43], [0.0, 8.13, 15.43], [-7.3, 14.46, 15.51], [1.46, 8.08, 17.42], [-8.76, 10.24, 17.51], [2.92, 6.08, 17.51], [1.46, 4.09, 17.59], [-7.3, 14.35, 19.5], [0.0, 8.19, 19.59], [-5.84, 12.35, 19.59], [-7.3, 10.36, 19.67], [1.46, 3.98, 21.58], [2.92, 6.15, 21.67], [-8.76, 10.31, 21.67], [1.46, 8.31, 21.75], [-7.35, 10.24, 23.72], [0.03, 4.05, 23.8], [-0.04, 8.28, 23.7], [-7.29, 14.53, 23.82], [1.43, 8.13, 25.65], [-8.7, 10.33, 26.0], [2.87, 6.15, 25.79], [1.41, 4.14, 26.07], [4.01, 6.02, 27.95], [5.35, 8.19, 27.39], [-0.48, 4.13, 27.75], [-7.16, 10.5, 28.18], [-1.53, 1.68, 6.78], [-0.41, 12.24, 7.52], [-0.42, 8.0, 7.59], [-1.76, 6.08, 6.94], [-4.37, 7.96, 9.12], [2.94, 10.12, 9.06], [-2.91, 5.97, 9.13], [-4.36, 3.97, 9.29], [-1.47, 5.92, 11.17], [-5.86, 8.09, 11.29], [-0.02, 12.22, 11.29], [-1.51, 1.92, 11.32], [-4.38, 3.85, 13.26], [-2.92, 6.02, 13.35], [2.92, 10.18, 13.35], [-4.38, 8.18, 13.43], [-1.46, 1.8, 15.34], [0.0, 3.97, 15.43], [-5.84, 8.13, 15.43], [-1.46, 6.13, 15.51], [-4.38, 8.08, 17.42], [2.92, 10.24, 17.51], [-2.92, 6.08, 17.51], [-4.38, 4.09, 17.59], [-1.46, 6.03, 19.5], [-5.84, 8.19, 19.59], [0.0, 4.03, 19.59], [-1.46, 2.04, 19.67], [-4.38, 3.98, 21.58], [-2.92, 6.15, 21.67], [2.92, 10.31, 21.67], [-4.38, 8.31, 21.75], [-1.48, 1.92, 23.66], [0.01, 12.39, 23.73], [-5.83, 8.29, 23.76], [-1.4, 6.25, 23.79], [-4.36, 8.26, 25.78], [2.9, 10.28, 25.83], [-2.84, 6.34, 25.77], [-4.19, 4.27, 25.8], [-1.72, 6.22, 27.93], [0.07, 8.22, 27.86], [-0.33, 12.51, 27.14], [-1.68, 2.04, 28.14], [2.87, 9.43, 50.8], [3.2, 5.7, 50.68], [0.19, 1.42, 50.45], [-0.44, 4.67, 50.54], [-3.58, 4.38, 47.34], [2.59, 8.98, 47.34], [-0.32, 4.85, 47.34], [2.92, 5.29, 47.22], [-0.28, 4.91, 44.09], [0.06, 1.2, 43.98], [2.98, 5.35, 43.98], [2.35, 8.57, 43.87], [-0.9, 8.18, 40.79], [-0.56, 4.47, 40.68], [2.36, 8.62, 40.68], [-0.22, 0.75, 40.57], [2.37, 8.68, 37.48], [2.7, 4.97, 37.37], [-0.21, 0.8, 37.37], [-0.85, 4.02, 37.26], [-4.05, 3.6, 34.09], [1.98, 8.21, 33.97], [-0.79, 4.03, 34.04], [2.48, 4.52, 33.76], [-0.53, 4.09, 30.83], [5.17, 8.63, 30.9], [2.66, 4.38, 30.52], [1.49, 7.72, 30.38], [-1.02, 12.2, 50.8], [-0.7, 8.48, 50.68], [-3.7, 4.2, 50.45], [-4.33, 7.44, 50.54], [-7.47, 7.15, 47.34], [-1.31, 11.75, 47.34], [-4.21, 7.62, 47.34], [-0.97, 8.06, 47.22], [-4.17, 7.69, 44.09], [-3.83, 3.97, 43.98], [-0.91, 8.13, 43.98], [-1.55, 11.35, 43.87], [-4.79, 10.96, 40.79], [-4.46, 7.24, 40.68], [-1.54, 11.4, 40.68], [-4.12, 3.53, 40.57], [-1.53, 11.46, 37.48], [-1.19, 7.74, 37.37], [-4.11, 3.58, 37.37], [-4.74, 6.8, 37.26], [-8.0, 6.35, 34.22], [-1.76, 10.96, 34.16], [-4.8, 6.78, 34.07], [-1.56, 7.16, 34.0], [-4.94, 6.78, 30.7], [-4.25, 3.09, 30.4], [-1.71, 7.24, 30.84], [-2.54, 10.21, 31.04], [-4.92, 14.97, 50.8], [-4.59, 11.25, 50.68], [-7.6, 6.97, 50.45], [-8.23, 10.22, 50.54], [0.31, 1.6, 47.34], [-5.2, 14.53, 47.34], [-8.1, 10.39, 47.34], [-4.86, 10.84, 47.22], [-8.06, 10.46, 44.09], [-7.73, 6.74, 43.98], [-4.81, 10.9, 43.98], [-5.44, 14.12, 43.87], [2.99, 5.41, 40.79], [-8.35, 10.02, 40.68], [-5.43, 14.17, 40.68], [-8.01, 6.3, 40.57], [-5.42, 14.23, 37.48], [-5.08, 10.51, 37.37], [-8.0, 6.35, 37.37], [-8.63, 9.57, 37.26], [-0.28, 0.82, 34.22], [-5.68, 13.71, 34.07], [-8.7, 9.59, 34.1], [-5.51, 9.95, 34.05], [-8.91, 9.43, 31.03], [-8.31, 5.68, 30.93], [-5.63, 9.94, 30.94], [-5.76, 13.11, 30.61]], "largest_force_eV_per_A": 0.079}, "run_times": ["structure search with the learned potential PET-MAD and D3 (216 atoms): 468 s on 16 vCPUs (AMD EPYC).", "r²SCAN+rVV10 potentials and edges of a bulk crystal in our DFT code, 2 runs (4 atoms): 6 to 7 s each on 16 vCPUs (AMD EPYC, Intel Xeon).", "HSE06 band edges of a bulk crystal in our DFT code (4 atoms): 7 s on 16 vCPUs (AMD EPYC).", "HSE06 band edges of a bulk crystal in our DFT code (4 atoms): 36 s on 16 vCPUs (AMD EPYC).", "r²SCAN+rVV10 relaxation of a slab in our DFT code, 3 runs (84 to 216 atoms): 222 to 2,644 s each on 16 vCPUs (Intel Xeon).", "r²SCAN+rVV10 single point of a slab in our DFT code, 3 runs (84 to 216 atoms): 119 to 544 s each on 16 vCPUs (Intel Xeon)."]}